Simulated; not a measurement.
{"property": "how strain changes a point defect's energies", "host": "wurtzite GaN", "formula": "GaN", "defect": "F on a site of N paired with Mn on a site of Ga", "symbol": "F_N–Mn_Ga", "method": "Plane-wave PAW DFT, in a supercell of 300 sites with one k-point at Γ, Gaussian smearing of 0.01 eV and no symmetry, at 0 K and without vibrations, dispersion or spin–orbit coupling. Each charge starts from its own lowest site, structure and spin, which a search of many sites, rebonded shapes and random moves had found in r²SCAN and HSE06, without strain and with an older build. HSE06 relaxed the atoms to 0.005 eV/Å without strain, and to 0.01 at each strain of the series. DD-r²SCAN and r²SCAN each moved the atoms again, without strain. Each method has its own lattice and elastic constants, and its cutoff's middle is 510 eV in HSE06, 570 eV in DD-r²SCAN and 570 eV in r²SCAN. DD-r²SCAN is a dielectric-dependent global hybrid on r²SCAN, whose 18.4% of exact exchange is the inverse of r²SCAN's optical permittivity. G₀W₀ gives only the slope of the host's gap, on r²SCAN's orbitals and lattice and among 6×6×2 k-points, and warned that its gap or screening isn't converged. Each relaxed cell was searched for lower electronic states, with an open shell's net spin held. A strained one starts from the unstrained structure and magnetic order, so another form may come lower under strain. Dipoles come from the stress less the perfect supercell's, averaged over the defect's own symmetry. Charged formation energies have Kumagai and Oba's correction, with r²SCAN's static permittivity and its slope in the strain. Their dipoles take the band edge's own slope, in place of the program's estimated offset.", "known_error": "Against measurements, and as a share of their mean size, HSE06 missed the volumes of 12 dopants in Si, Ge, GaAs and diamond by 20% on average, the pressure shifts of 16 levels in Si, Ge, GaAs and InP by 19%, and the traceless dipoles of 6 defects in Si and diamond by 26%, with every clear sign right. Most of those levels' shifts are largely the band's own. No other host was checked, and so no oxide or nitride.", "definitions": "Strain and stress are positive in tension. The conventional cell's a lies along x and its b in the plane of x and y, and tensors are listed as xx, yy, zz, yz, xz and xy. The elastic dipole is minus the formation energy's slope in the strain, with the atoms' chemical potentials fixed. The relaxation volume is that energy's slope in the pressure, where 1 Å³ is 6.24 meV/GPa. It's the crystal's change of volume at a fixed number of sites. An atom's listed neighbours are only its nearest, and may leave out bonds that are over about a tenth longer. A charged defect's values depend on where its electrons go, and have the Fermi level tied to the valence band's top unless they name the conduction band. Where a strain splits either edge, dipoles and slopes take its mean, while the series takes the highest valence state and the lowest conduction one. Under biaxial strain the crystal is a film on the named plane with a free face, and under uniaxial stress a bar along the named direction with free sides, both by linear elasticity. Slopes are for the printed orientation under each equivalent plane or direction. The series takes at each sign the one that lowers the energy most, as if the defect could turn. Each charge is oriented and turned by itself, so the difference of two charges' printed slopes needn't be a level's. The values hold only for the printed form and its copies under the host's symmetry. Any form on an unlike site or along an unlike bond (basal instead of along c, or the reverse) wasn't strained, though it can lie close in energy and have slopes of the other sign.", "notes": ["At a biaxial strain of +2% in HSE06, the charge -1 may have changed its form, as an atom moved 0.76 Å and its energy is 39 meV lower than the stresses account for."], "host_crystal": {"space_group": "P6_3mc", "a_b_c_Å": {"HSE06": [3.185, 3.185, 5.178], "DD-r²SCAN": [3.171, 3.171, 5.157], "r²SCAN": [3.184, 3.184, 5.184]}, "volume_per_atom_Å3": {"HSE06": 11.37, "DD-r²SCAN": 11.23, "r²SCAN": 11.38}, "bulk_modulus_GPa": {"HSE06": 199, "DD-r²SCAN": 209, "r²SCAN": 196}, "elastic_constants_in_HSE06_GPa": {"C11": 368, "C12": 134, "C13": 96, "C33": 402, "C44": 101, "C66": 117}, "band_gap_eV": {"HSE06": 3.22, "DD-r²SCAN": 3.81, "r²SCAN": 2.37}, "gap_under_pressure_meV_per_GPa": {"HSE06": 38.6, "DD-r²SCAN": 37.6, "r²SCAN": 35.7, "G₀W₀": 46.2}, "dipole_to_add_per_unit_charge_for_the_conduction_band_in_HSE06_eV": [5.9, 5.9, 11.2, 0.0, 0.0, 0.0]}, "states": [{"charge": 2, "net_spin_μB": 4, "structure_in_HSE06": {"point_group_within_0.04_Å": "m", "in_words": "One F has 3 Ga at 2.17 to 2.23 Å and 1 Mn at 2.29 Å, and lies on a site of N, which in the perfect crystal has 4 neighbours at a mean 1.95 Å. One Mn has 3 N at 1.90 to 1.92 Å, and lies 0.25 Å from a site of Ga, which in the perfect crystal has 4 neighbours at a mean 1.95 Å. The host's other largest moves are Ga by 0.31 Å. The largest moments, in μB, are 3.74 on Mn.", "nearest_atoms_Å": ["F -0.95 -0.55 -0.33", "Mn 0.95 0.55 0.33", "N 2.38 -0.56 -0.27", "N 0.71 2.34 -0.27", "N 0.77 0.44 2.23", "Ga -2.67 0.55 0.41", "Ga -0.86 -2.58 0.41", "Ga -0.87 -0.50 -2.56"]}, "Bader_charges_and_volumes_in_HSE06": "F -0.85 e and 12.6 Å³; Mn +1.56 e and 10.3 Å³; the perfect host's Ga +1.69 e and 9.1 Å³; the perfect host's N -1.69 e and 13.7 Å³", "elastic_dipole_eV": {"HSE06": [12.8, 14.3, 0.6, 0.9, 1.6, -1.3], "DD-r²SCAN": [13.1, 14.7, 0.4, 0.9, 1.6, -1.3], "r²SCAN": [13.0, 14.4, 0.5, 0.9, 1.6, -1.2]}, "relaxation_volume_Å3": {"HSE06": 7.4, "DD-r²SCAN": 7.2, "r²SCAN": 7.6}, "relaxation_volume_with_the_Fermi_level_at_the_conduction_band_Å3": {"HSE06": 19.8, "DD-r²SCAN": 19.2, "r²SCAN": 19.0}, "slopes_of_the_formation_energy": {"meV_per_%_of_biaxial_strain": {"(0 0 1)": {"HSE06": -268, "DD-r²SCAN": -277, "r²SCAN": -272}}, "meV_per_%_of_strain_under_uniaxial_stress": {"[1 0 0], [1 1 0]": {"HSE06": -81, "DD-r²SCAN": -83, "r²SCAN": -82}, "[0 1 0]": {"HSE06": -111, "DD-r²SCAN": -114, "r²SCAN": -111}}}}, {"charge": 1, "net_spin_μB": 5, "structure_in_HSE06": {"point_group_within_0.04_Å": "m", "in_words": "One Mn has 3 N at 2.02 to 2.03 Å and 1 F at 2.29 Å, and lies 0.15 Å from a site of Ga, which in the perfect crystal has 4 neighbours at a mean 1.95 Å. One F has 3 Ga at 2.14 to 2.23 Å and 1 Mn at 2.29 Å, and lies 0.20 Å from a site of N, which in the perfect crystal has 4 neighbours at a mean 1.95 Å. The host's other largest moves are Ga by 0.31 Å. The largest moments, in μB, are 4.45 on Mn.", "nearest_atoms_Å": ["F 0.00 1.09 -0.36", "Mn 0.00 -1.09 0.36", "N -1.70 -1.91 -0.36", "N 1.70 -1.91 -0.36", "N 0.00 -0.93 2.38", "Ga -1.80 1.94 0.40", "Ga 1.80 1.94 0.40", "Ga 0.00 0.89 -2.58"]}, "Bader_charges_and_volumes_in_HSE06": "Mn +1.34 e and 11.6 Å³; F -0.85 e and 12.4 Å³", "elastic_dipole_eV": {"HSE06": [12.2, 11.4, 8.5, 0.4, 0.0, 0.0], "DD-r²SCAN": [12.4, 11.7, 8.5, 0.4, 0.0, 0.0], "r²SCAN": [11.7, 11.1, 8.0, 0.3, 0.0, 0.0]}, "relaxation_volume_Å3": {"HSE06": 8.6, "DD-r²SCAN": 8.3, "r²SCAN": 8.4}, "relaxation_volume_with_the_Fermi_level_at_the_conduction_band_Å3": {"HSE06": 14.8, "DD-r²SCAN": 14.4, "r²SCAN": 14.1}, "slopes_of_the_formation_energy": {"meV_per_%_of_biaxial_strain": {"(0 0 1)": {"HSE06": -196, "DD-r²SCAN": -201, "r²SCAN": -190}}, "meV_per_%_of_strain_under_uniaxial_stress": {"[1 0 0]": {"HSE06": -72, "DD-r²SCAN": -72, "r²SCAN": -68}, "[1 1 0], [0 1 0]": {"HSE06": -64, "DD-r²SCAN": -65, "r²SCAN": -62}}}}, {"charge": -1, "net_spin_μB": 5, "structure_in_HSE06": {"point_group_within_0.04_Å": "1", "in_words": "One Mn has 3 N at 2.04 to 2.09 Å and 1 F at 2.09 Å, and lies on a site of Ga, which in the perfect crystal has 4 neighbours at a mean 1.95 Å. One F lies between the sites, with 1 Ga at 1.88 Å, 1 Mn at 2.09 Å and 1 Ga at 2.12 Å. A site of N, which in the perfect crystal has 4 neighbours at a mean 1.95 Å, is empty, with 2 Ga at 1.79 to 1.88 Å, 1 Mn at 1.99 Å and 1 Ga at 2.34 Å from its middle. The host's other largest moves are Ga by 0.39 Å. The largest moments, in μB, are 4.42 on Mn.", "nearest_atoms_Å": ["F 0.53 0.28 -0.69", "Mn -0.27 -1.08 0.69", "Ga -1.64 1.69 0.69", "Ga -0.22 0.76 -2.34", "Ga 1.22 1.74 0.69", "N -0.25 -1.03 2.73", "N -1.93 -2.02 -0.06", "N 1.43 -2.06 -0.03"]}, "Bader_charges_and_volumes_in_HSE06": "Mn +1.32 e and 11.3 Å³; F -0.87 e and 10.1 Å³", "elastic_dipole_eV": {"HSE06": [4.4, 9.1, 18.7, 1.3, -0.4, 0.1], "DD-r²SCAN": [4.1, 9.0, 19.0, 1.3, -0.4, 0.2], "r²SCAN": [3.9, 7.8, 18.4, 1.1, -0.4, 0.3]}, "relaxation_volume_Å3": {"HSE06": 8.7, "DD-r²SCAN": 8.2, "r²SCAN": 8.2}, "relaxation_volume_with_the_Fermi_level_at_the_conduction_band_Å3": {"HSE06": 2.5, "DD-r²SCAN": 2.2, "r²SCAN": 2.5}, "slopes_of_the_formation_energy": {"meV_per_%_of_biaxial_strain": {"(0 0 1)": {"HSE06": -45, "DD-r²SCAN": -39, "r²SCAN": -30}}, "meV_per_%_of_strain_under_uniaxial_stress": {"[1 0 0]": {"HSE06": 16, "DD-r²SCAN": 19, "r²SCAN": 15}, "[1 1 0]": {"HSE06": -33, "DD-r²SCAN": -31, "r²SCAN": -26}, "[0 1 0]": {"HSE06": -30, "DD-r²SCAN": -28, "r²SCAN": -20}}}}], "levels": [{"transition": "(+2/+1)", "above_the_valence_band_eV": {"HSE06": 0.72, "DD-r²SCAN": 0.88, "r²SCAN": 0.54}, "growth_of_its_distance_from_the_valence_band_meV_per_GPa": {"HSE06": 8, "DD-r²SCAN": 7, "r²SCAN": 5}, "growth_of_its_distance_from_the_conduction_band_meV_per_GPa": {"HSE06": 31, "DD-r²SCAN": 30, "r²SCAN": 31}}, {"transition": "(+1/-1)", "notes": ["In r²SCAN it lies outside the gap."], "above_the_valence_band_eV": {"HSE06": 3.03, "DD-r²SCAN": 3.27, "r²SCAN": 2.39}, "growth_of_its_distance_from_the_valence_band_meV_per_GPa": {"HSE06": 0, "DD-r²SCAN": 0, "r²SCAN": -1}, "growth_of_its_distance_from_the_conduction_band_meV_per_GPa": {"HSE06": 38, "DD-r²SCAN": 38, "r²SCAN": 36}}], "agreement_of_the_methods": "Each of the defect's volumes and slopes has 3 methods. Of the 19 that aren't close to zero, they agree on every sign, and their range is a median 5% of the largest size. They agree on the order of the charges' volumes.", "series_in_HSE06": {"hydrostatic_pressure": {"volume_change_%": [-1.5, 0.0, 1.5], "pressure_GPa": [3.09, 0.0, -2.88], "band_gap_eV": [3.341, 3.225, 3.11], "charge_+2": {"change_in_formation_energy_meV": [137, 0, -137], "the_same_at_the_conduction_band_meV": [369, 0, -367], "mean_distance_from_F_to_its_3_nearest_Ga_Å": [2.173, 2.19, 2.206], "mean_distance_from_Mn_to_its_3_nearest_N_Å": [1.897, 1.906, 1.914]}, "charge_+1": {"change_in_formation_energy_meV": [160, 0, -160], "the_same_at_the_conduction_band_meV": [276, 0, -275], "mean_distance_from_Mn_to_its_3_nearest_N_Å": [2.011, 2.021, 2.031], "mean_distance_from_F_to_its_3_nearest_Ga_Å": [2.15, 2.167, 2.184]}, "charge_-1": {"change_in_formation_energy_meV": [158, 0, -165], "mean_distance_from_Mn_to_its_3_nearest_N_Å": [2.05, 2.06, 2.07], "mean_distance_from_F_to_its_1_nearest_Ga_Å": [1.872, 1.878, 1.884]}, "(+2/+1)_above_the_valence_band_eV": [0.741, 0.717, 0.694], "(+1/-1)_above_the_valence_band_eV": [3.034, 3.034, 3.032]}, "biaxial_strain_on_(0 0 1)": {"strain_%": [-2.0, -1.0, 0.0, 1.0, 2.0], "stress_GPa": [-9.77, -4.71, 0.0, 4.37, 8.4], "volume_change_per_unit_strain": 1.52, "band_gap_eV": [3.321, 3.282, 3.225, 3.094, 2.944], "rise_of_the_valence_top_beyond_its_mean_slope_meV": [15, 4, 0, 62, 137], "charge_+2": {"change_in_formation_energy_meV": [538, 269, 0, -151, -289], "the_same_at_the_conduction_band_meV": [730, 383, 0, -413, -851], "mean_distance_from_F_to_its_3_nearest_Ga_Å": [2.166, 2.178, 2.19, 2.201, 2.211], "mean_distance_from_Mn_to_its_3_nearest_N_Å": [1.891, 1.898, 1.906, 1.914, 1.921]}, "charge_+1": {"change_in_formation_energy_meV": [374, 192, 0, -141, -283], "the_same_at_the_conduction_band_meV": [470, 249, 0, -272, -564], "mean_distance_from_Mn_to_its_3_nearest_N_Å": [2.0, 2.011, 2.021, 2.031, 2.041], "mean_distance_from_F_to_its_3_nearest_Ga_Å": [2.14, 2.154, 2.167, 2.18, 2.192]}, "charge_-1": {"change_in_formation_energy_meV": [-6, 21, 0, -132, -422], "mean_distance_from_Mn_to_its_3_nearest_N_Å": [2.043, 2.052, 2.06, 2.07, 2.068], "mean_distance_from_F_to_its_1_nearest_Ga_Å": [1.845, 1.86, 1.878, 1.906, 2.241]}, "(+2/+1)_above_the_valence_band_eV": [0.553, 0.64, 0.717, 0.727, 0.723], "(+1/-1)_above_the_valence_band_eV": [2.845, 2.949, 3.034, 3.039, 2.965], "notes": ["At +2%, (+1/-1) lies in the conduction band, so the charge -1 isn't stable in the gap there, though the supercell holds it."]}, "uniaxial_stress_along_[1 0 0]_unless_another_is_named": {"strain_%": [-1.0, 0.0, 1.0], "stress_GPa": [-3.15, 0.0, 3.02], "volume_change_per_unit_strain": 0.52, "band_gap_eV": [3.206, 3.225, 3.166], "rise_of_the_valence_top_beyond_its_mean_slope_meV": [39, 0, 36], "charge_+2": {"direction": ["[1 0 0]", null, "[0 1 0]"], "change_in_formation_energy_meV": [155, 0, -44], "the_same_at_the_conduction_band_meV": [117, 0, -162], "mean_distance_from_F_to_its_3_nearest_Ga_Å": [2.188, 2.19, 2.199], "mean_distance_from_Mn_to_its_3_nearest_N_Å": [1.904, 1.906, 1.91]}, "charge_+1": {"direction": ["[1 1 0]", null, "[1 0 0]"], "change_in_formation_energy_meV": [99, 0, -41], "the_same_at_the_conduction_band_meV": [80, 0, -100], "mean_distance_from_Mn_to_its_3_nearest_N_Å": [2.018, 2.021, 2.026], "mean_distance_from_F_to_its_3_nearest_Ga_Å": [2.165, 2.167, 2.177]}, "charge_-1": {"direction": ["[1 0 0]", null, "[1 1 0]"], "change_in_formation_energy_meV": [-67, 0, -72], "mean_distance_from_Mn_to_its_3_nearest_N_Å": [2.052, 2.06, 2.062], "mean_distance_from_F_to_its_1_nearest_Ga_Å": [1.867, 1.878, 1.88]}, "(+2/+1)_above_the_valence_band_eV": [0.661, 0.717, 0.72], "(+1/-1)_above_the_valence_band_eV": [2.951, 3.034, 3.019]}}, "run_times": ["HSE06 relaxation and search for lower states of the perfect supercell, in the DFT code (300 atoms): 44 s on one H100.", "HSE06 relaxation and search for lower states, in the DFT code, 4 runs (300 atoms): 49 to 63 s each on one H100.", "HSE06 relaxations and searches for lower states under strain of the perfect supercell, in the DFT code, 5 runs (300 atoms): 83 to 145 s each on one H200.", "HSE06 relaxations and searches for lower states under strain, in the DFT code, 3 runs (300 atoms): 375 to 408 s each on one H100.", "DD-r²SCAN relaxation and search for lower states of the perfect supercell, in the DFT code (300 atoms): 58 s on one H200.", "DD-r²SCAN relaxation and search for lower states, in the DFT code, 3 runs (300 atoms): 64 to 87 s each on one H100.", "r²SCAN relaxation and search for lower states of the perfect supercell, in the DFT code (300 atoms): 103 s on 32 vCPUs (AMD EPYC).", "r²SCAN relaxation and search for lower states, in the DFT code, 3 runs (300 atoms): 170 to 831 s each on 32 vCPUs (AMD EPYC, Intel Xeon)."]}